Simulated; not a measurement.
{"formula": "Si(SeO3)2", "space_group": "P2_1/c", "property": "elastic stiffness", "method": {"name": "r²SCAN, from the stresses under strains of about 1% with the atoms relaxed, at 0 K", "program": "dft", "known_error": "In our tests of r²SCAN on semiconductors and insulators without moments, the bulk modulus was typically 6% from the measured one (167 crystals), and the shear modulus 4%, mostly too high (57)."}, "notes": ["The constants are the independent ones, in Voigt's notation, with x along a and y in the plane of a and b.", "The first three moduli are a polycrystal's, as Hill's means of Reuss's and Voigt's bounds, and they give the sound speeds and the Debye temperature. The hydrostatic bulk modulus is a single crystal's, in the limit of zero pressure. The minimum conductivity is Cahill's estimate of what vibrations alone would carry in the same solid fully disordered, at high temperature, and isn't the crystal's.", "An elastically stable crystal can still have unstable vibrations.", "The remaining notes are on the crystal's structure and ground state.", "The gap in r²SCAN is typically 20 to 30% too narrow, by our tests."], "caution": "Some of these results are doubtful; see the notes after them.", "structure": {"cell": {"a": 4.935, "b": 6.751, "c": 8.587, "beta": 124.29}, "sites": [["Si", "2a", 0, 0, 0], ["Se", "4e", 0.3013, 0.165, 0.788], ["O", "4e", 0.1897, 0.0913, 0.2333], ["O", "4e", 0.2688, 0.154, 0.9777], ["O", "4e", 0.2855, 0.7026, 0.5889]], "relaxed_in": "r²SCAN", "starting_structure": "a guess, made by putting other elements into another crystal's structure, and relaxing or resizing it with learned potentials"}, "values": {"bulk_modulus_GPa": 55.8, "shear_modulus_GPa": 36.5, "young_modulus_GPa": 89.9, "poisson_ratio": 0.23, "elastically_stable": true, "elastic_constants_GPa": {"C11": 198, "C12": 37.7, "C13": 25.5, "C22": 54.9, "C23": 44.3, "C33": 82.2, "C44": 68.9, "C55": 52.2, "C66": 30.5, "C15": 10.8, "C25": 3.8, "C35": 3.7, "C46": 8.6}, "density_g_per_cm3": 3.96, "hydrostatic_bulk_modulus_GPa": 50.5, "bulk_modulus_bounds_GPa": [50.5, 61.1], "shear_modulus_bounds_GPa": [27.5, 45.5], "universal_anisotropy_index": 3.5, "bulk_over_shear_modulus": 1.53, "young_moduli_along_x_y_z_GPa": [170, 28.0, 46.3], "linear_compressibilities_along_x_y_z_per_TPa": [2.03, 13.4, 4.4], "longitudinal_sound_speed_km_per_s": 5.13, "transverse_sound_speed_km_per_s": 3.03, "mean_sound_speed_km_per_s": 3.36, "debye_temperature_K": 424, "minimum_lattice_thermal_conductivity_W_per_m_K": 1.1}, "ground_state": {"method": "r²SCAN", "program": "dft", "energy_above_hull_meV_per_atom": 13, "magnetic_order": "none"}, "notes_on_the_results": {"notes": ["The crystal is so anisotropic that its polycrystal's shear modulus, and what follows from that, is only a rough guide."]}, "run_times": {"this_property": ["r²SCAN relaxation in a fixed cell for the elastic constants, 9 runs (18 atoms, 72 k-points): from 7 s (1 step) to 29 s (6 steps) on 16 vCPUs (AMD EPYC), summing to 2.5 min."]}}